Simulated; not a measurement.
{"formula": "RaAg2GeSe4", "space_group": "I222", "property": "orbital make-up of the electronic states", "method": {"name": "r²SCAN+rVV10, with Löwdin's projections of the states", "program": "our DFT code", "known_error": "In our tests on 61 crystals, our DFT code and VASP agreed within 0.05 eV on a centre and 1 point on a share nine times in ten, but another choice of orbitals often changes a share by 10 to 60% of itself, and typically moves a centre by 0.1 eV, or by 0.3 for an early metal's d and 0.7 for a metal's p."}, "notes": ["Our DFT code projects the states on free atoms' orbitals, made orthogonal by Löwdin's method, and our own script averages over energy, so counts and shares are approximate.", "A shell's centre is the mean energy of the middle 80% of its filled states, over all its element's atoms, and its marks are the means around their 10% and 90% points. Its count includes its share of the bonds, so a formally empty shell has one too.", "Energies are from the valence-band top, and states are counted down to −12 eV, or −17 for Ge 4s, Ge 4p and Se 4p. A shell may have gaps between its marks, so its centre is a mean and needn't be a level. Weight in a distant band can pull a mark far out, and the centre too.", "The shares of the highest filled and the lowest empty state are means over any states that are degenerate with them. Those within 0.3 eV can differ, since a flatter band nearby can outweigh that state.", "The rest of the states lies in shells that aren't named, such as most elements' outer s, or in no orbital, as between the atoms. Most metals' empty p shells aren't projected on, so their neighbours' counts and shares take in part of that weight.", "The empty d shell of Ra is projected on for the shares, and not for the counts.", "The d shell of Ra is wide enough to take in part of the neighbours' states, so its weight in the filled states can be too high.", "These states are calculated without spin–orbit coupling, which would split Se 4p.", "The remaining notes are on the crystal's structure and ground state.", "Nearly all the compounds of Ra from which the hull is built are copies of like elements' compounds, so a missing competing phase is likelier than usual.", "r²SCAN+rVV10 puts Cu's and Ag's filled d levels too high, so such a compound's gap is typically 0.6 to 1.1 eV too narrow, and can close."], "structure": {"cell": {"a": 7.008, "b": 7.414, "c": 8.42}, "sites": [["Ag", "4i", 0, 0, 0.3184], ["Ra", "2b", 0.5, 0, 0], ["Ge", "2d", 0, 0.5, 0], ["Se", "8k", 0.1928, 0.3117, 0.8401]], "relaxed_in": "r²SCAN+rVV10", "starting_structure": "a guess, made by putting other elements into another crystal's structure, with its cell estimated from like compounds, by learned potentials and a fit to DFT's volumes"}, "values": {"filled_shells": {"Ag 4d": {"electrons_per_atom": 9.8, "centre_eV": -4.28, "lower_mark_eV": -5.3, "upper_mark_eV": -2.9}, "Ge 4s": {"electrons_per_atom": 1.3, "centre_eV": -10.63, "lower_mark_eV": -15.0, "upper_mark_eV": -7.9}, "Ge 4p": {"electrons_per_atom": 2.3, "centre_eV": null, "lower_mark_eV": null, "upper_mark_eV": -3.3}, "Se 4p": {"electrons_per_atom": 4.8, "centre_eV": -3.35, "lower_mark_eV": -6.1, "upper_mark_eV": -1.6}}, "shares_within_0.3_eV_of_the_valence_band_top_percent": {"Se 4p": 68, "Ag 4d": 24, "Ge 4p": 1, "the rest": 6}, "shares_within_0.3_eV_of_the_conduction_band_bottom_percent": {"Se 4p": 35, "Ge 4s": 25, "Ra 6d": 17, "Ag 4d": 3, "the rest": 19}, "shares_of_the_highest_filled_state_percent": {"Se 4p": 71, "Ag 4d": 24, "the rest": 5}, "shares_of_the_lowest_empty_state_percent": {"Se 4p": 34, "Ge 4s": 30, "Ra 6d": 24, "Ag 4d": 4, "the rest": 8}}, "ground_state": {"method": "r²SCAN+rVV10", "program": "our DFT code", "energy_above_hull_meV_per_atom": 0, "magnetic_order": "none"}, "notes_on_the_results": {"notes": ["Part of Ge 4p lies far down, among the s bands, which pull its lower mark down to −13.8 eV, and can pull its centre too, which comes out at −6.73 eV, so neither is given as a value."]}, "run_times": {"this_property": ["Our DFT code, r²SCAN+rVV10 single point with density of states, 2 runs (8 atoms, 6×6×6 k-mesh, 11×11×11 k-mesh for the density of states): 79 to 80 s each on 16 vCPUs (Intel Xeon).", "Of these, the runs added for the analysis of the shells (methods run: r²SCAN+rVV10) used 21 vCPU-minutes.", "Of these, the runs added for the analysis of the band edges (methods run: r²SCAN+rVV10) used 21 vCPU-minutes.", "A calculation may also rest on runs that weren't added for it."]}}